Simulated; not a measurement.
{"formula": "Ti2Mn3Al", "space_group": "P6_3/mmc", "property": "magnetic ground state among collinear orders", "method": {"name": "r²SCAN", "program": "dft", "known_error": "On metals of V to Ni other than oxides and halides in our tests, it told rightly whether a magnet has a net moment or is an antiferromagnet in 82 of 96, made strong magnets' net moments 14% too large on average, and gave moments to 13 of 22 that have no magnetic order. Its competing phases and elements may have used any of our builds. Put on one zero, their energies agreed within 0.13 meV per atom in nine of ten, but about one magnetic run in fifty ended in another state."}, "notes": ["The moments are spins alone, and a site's is that within a sphere whose radius is about 0.4 of its atom's shortest bond.", "Plain r²SCAN's moments in the antiferromagnetic metals that we tested were about right where the measured ones are large, but 1 to 2 μB too high where those are about 2 μB or less. Plain r²SCAN also gives moments, small or large, to many metals that have no magnetic order."], "caution": "Some of these results are doubtful; see the notes after them.", "values": {"magnetic_order": "antiferromagnetic", "kind_of_order_is_decided_in_this_method": true, "net_moment_μB_per_formula_unit": 0.0, "site_moments_μB": {"Ti": [0.43, -0.43], "Mn": [2.86, -2.86, 2.82, -2.82]}, "list_of_orders": [{"order": "spins opposed in 2/3 of the Mn–Mn pairs at 2.41 Å, 2/3 at 2.59 Å, 2/3 of the Mn–Ti pairs at 2.90 Å, 2/3 at 2.94 Å and half of the Mn–Mn pairs at 4.33 Å (0.7 μB on Ti)", "energy_meV_per_magnetic_atom": -64}, {"order": "the ground state's order (spins opposed in 2/3 of the Mn–Mn pairs at 2.41 Å, 2/3 at 2.59 Å, 2/3 of the Mn–Ti pairs at 2.90 Å, 1/3 at 2.94 Å and half of the Mn–Mn pairs at 4.33 Å)", "energy_meV_per_magnetic_atom": -51}, {"order": "spins opposed in 2/3 of the Mn–Mn pairs at 2.41 Å, 2/3 at 2.59 Å, 2/3 of the Mn–Ti pairs at 2.90 Å, 2/3 at 2.94 Å and 2/3 of the Mn–Mn pairs at 4.33 Å (0.7 μB on Ti)", "energy_meV_per_magnetic_atom": -37}, {"order": "Mn opposed to Ti (spins opposed in none of the Mn–Mn pairs at 2.41 Å, none at 2.59 Å, all of the Mn–Ti pairs at 2.90 Å, all at 2.94 Å and none of the Mn–Mn pairs at 4.33 Å) (1.2 μB on Ti)", "energy_meV_per_magnetic_atom": 0}]}, "structure": {"cell": {"a": 4.994, "c": 8.134}, "sites": [["Ti", "4f", "1/3", "2/3", 0.0681], ["Mn", "6h", 0.8273, 0.6546, 0.25], ["Al", "2a", 0, 0, 0]], "relaxed_in": "r²SCAN", "starting_structure": "a guess, made by putting other elements into a known structure and scaling its cell"}, "ground_state": {"method": "r²SCAN", "program": "dft", "energy_above_hull_meV_per_atom": 50}, "notes_on_the_results": {"notes": ["By their coarse meshes of k-points, the list's energies can be several meV off.", "Spins are opposed in 2/3 of the Mn–Mn pairs at 2.41 Å and in 2/3 at 2.59 Å. The spins form alternating (111) layers, 1.2 Å apart.", "This is the lowest state found from 29 collinear starts. The list's distances and energies, per Mn, are from rougher runs with fewer k-points, on one structure close to the final one. With the two compared states relaxed and with the full k-points, this state lies 181 meV per Mn below the state without moments. The order that is lowest in the list ends 7.1 meV per Mn above this one. The list leaves out further states, from −1.0 up.", "By our own fit to the orders' energies, the couplings compete. So a non-collinear order, which this search leaves out, may be lower.", "In its magnetic order, a distortion strains the crystal by up to 3.0% and shifts atoms by up to 0.04 Å, which is averaged out in the structure that is given."]}}